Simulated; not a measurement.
{"formula": "In2S5", "space_group": "Cc", "property": "infrared spectrum", "method": {"name": "r²SCAN+rVV10, from the harmonic vibrations at Γ and the Born charges, with the response to a field in r²SCAN", "program": "dft", "known_error": "In our tests of r²SCAN on 200 measured infrared and Raman lines of 41 crystals, half of the frequencies were within 1.6% and nine in ten within 7%, soft ones worst, but no intensity was compared with a measurement."}, "notes": ["By symmetry, the optical modes are 19A′ + 20A″, seen in both Raman and infrared spectra.", "Only a few kinds of bond are examined in naming a mode's motion, so it may also stretch others.", "The lines are at their harmonic, transverse frequencies. Stability away from Γ wasn't calculated. Intensities are areas, averaged over directions and for a mole of the formula as it's written. A relative one has the largest as 100. Brackets give the direction of the field that is absorbed. Only the main shares of the kinetic energy are given.", "The remaining notes are on the crystal's structure and ground state.", "The gap in r²SCAN+rVV10 is typically 20 to 30% too narrow, by our tests."], "caution": "The crystal's structure or ground state is in some doubt; see the notes after the results.", "values": {"infrared_active_lines": 39, "strongest_line_cm-1": 197, "its_intensity_km_per_mol": 426, "total_intensity_km_per_mol": 1822, "highest_polar_longitudinal_frequency_cm-1": 469, "lines": [{"frequency_cm-1": 34, "symmetry": "A′ (⊥ b)", "relative_intensity": 11, "raman_active": true, "kinetic_energy": "In 84%, S 16%"}, {"frequency_cm-1": 48, "symmetry": "A″ (∥ b)", "relative_intensity": 0, "raman_active": true, "kinetic_energy": "In 84%, S 16%"}, {"frequency_cm-1": 53, "symmetry": "A′ (⊥ b)", "relative_intensity": 35, "raman_active": true, "kinetic_energy": "In 59%, S 41%"}, {"frequency_cm-1": 60, "symmetry": "A′ (⊥ b)", "relative_intensity": 11, "raman_active": true, "kinetic_energy": "In 50%, S 50%"}, {"frequency_cm-1": 63, "symmetry": "A″ (∥ b)", "relative_intensity": 0, "raman_active": true, "kinetic_energy": "S 58%, In 42%"}, {"frequency_cm-1": 67, "symmetry": "A″ (∥ b)", "relative_intensity": 0, "raman_active": true, "kinetic_energy": "In 82%, S 18%"}, {"frequency_cm-1": 69, "symmetry": "A′ (⊥ b)", "relative_intensity": 8, "raman_active": true, "kinetic_energy": "S 74%, In 26%", "motion": "shifts S₃ groups"}, {"frequency_cm-1": 70, "symmetry": "A″ (∥ b)", "relative_intensity": 0, "raman_active": true, "kinetic_energy": "In 78%, S 22%"}, {"frequency_cm-1": 75, "symmetry": "A′ (⊥ b)", "relative_intensity": 0, "raman_active": true, "kinetic_energy": "In 79%, S 21%"}, {"frequency_cm-1": 83, "symmetry": "A″ (∥ b)", "relative_intensity": 0, "raman_active": true, "kinetic_energy": "S 52%, In 48%"}, {"frequency_cm-1": 88, "symmetry": "A′ (⊥ b)", "relative_intensity": 2, "raman_active": true, "kinetic_energy": "In 52%, S 48%"}, {"frequency_cm-1": 91, "symmetry": "A″ (∥ b)", "relative_intensity": 1, "raman_active": true, "kinetic_energy": "S 85%", "motion": "shifts S₃ groups"}, {"frequency_cm-1": 110, "symmetry": "A″ (∥ b)", "relative_intensity": 4, "raman_active": true, "kinetic_energy": "In 60%, S 40%"}, {"frequency_cm-1": 137, "symmetry": "A′ (⊥ b)", "relative_intensity": 9, "raman_active": true, "kinetic_energy": "S 90%", "motion": "turns S₃ groups"}, {"frequency_cm-1": 146, "symmetry": "A″ (∥ b)", "relative_intensity": 0, "raman_active": true, "kinetic_energy": "S 93%", "motion": "turns S₃ groups"}, {"frequency_cm-1": 165, "symmetry": "A′ (⊥ b)", "relative_intensity": 8, "raman_active": true, "kinetic_energy": "S 95%", "motion": "turns S₃ groups"}, {"frequency_cm-1": 168, "symmetry": "A″ (∥ b)", "relative_intensity": 2, "raman_active": true, "kinetic_energy": "S 88%"}, {"frequency_cm-1": 197, "symmetry": "A′ (⊥ b)", "relative_intensity": 100, "raman_active": true, "kinetic_energy": "S 87%", "motion": "stretches In–S"}, {"frequency_cm-1": 225, "symmetry": "A″ (∥ b)", "relative_intensity": 11, "raman_active": true, "kinetic_energy": "S 91%", "motion": "stretches In–S"}, {"frequency_cm-1": 236, "symmetry": "A′ (⊥ b)", "relative_intensity": 4, "raman_active": true, "kinetic_energy": "S 91%", "motion": "stretches In–S"}, {"frequency_cm-1": 242, "symmetry": "A″ (∥ b)", "relative_intensity": 0, "raman_active": true, "kinetic_energy": "S 97%", "motion": "bends S₃ groups"}, {"frequency_cm-1": 253, "symmetry": "A′ (⊥ b)", "relative_intensity": 24, "raman_active": true, "kinetic_energy": "S 91%", "motion": "stretches In–S"}, {"frequency_cm-1": 259, "symmetry": "A′ (⊥ b)", "relative_intensity": 61, "raman_active": true, "kinetic_energy": "S 92%", "motion": "stretches In–S"}, {"frequency_cm-1": 261, "symmetry": "A″ (∥ b)", "relative_intensity": 2, "raman_active": true, "kinetic_energy": "S 89%", "motion": "stretches In–S"}, {"frequency_cm-1": 264, "symmetry": "A″ (∥ b)", "relative_intensity": 14, "raman_active": true, "kinetic_energy": "S 92%", "motion": "stretches In–S"}, {"frequency_cm-1": 267, "symmetry": "A″ (∥ b)", "relative_intensity": 8, "raman_active": true, "kinetic_energy": "S 93%", "motion": "stretches In–S"}, {"frequency_cm-1": 272, "symmetry": "A′ (⊥ b)", "relative_intensity": 11, "raman_active": true, "kinetic_energy": "S 90%", "motion": "stretches In–S"}, {"frequency_cm-1": 274, "symmetry": "A″ (∥ b)", "relative_intensity": 8, "raman_active": true, "kinetic_energy": "S 85%", "motion": "stretches In–S"}, {"frequency_cm-1": 282, "symmetry": "A′ (⊥ b)", "relative_intensity": 0, "raman_active": true, "kinetic_energy": "S 94%", "motion": "stretches In–S"}, {"frequency_cm-1": 292, "symmetry": "A′ (⊥ b)", "relative_intensity": 22, "raman_active": true, "kinetic_energy": "S 86%", "motion": "stretches In–S"}, {"frequency_cm-1": 294, "symmetry": "A″ (∥ b)", "relative_intensity": 3, "raman_active": true, "kinetic_energy": "S 86%", "motion": "stretches In–S"}, {"frequency_cm-1": 321, "symmetry": "A″ (∥ b)", "relative_intensity": 19, "raman_active": true, "kinetic_energy": "S 74%, In 26%", "motion": "stretches In–S"}, {"frequency_cm-1": 322, "symmetry": "A′ (⊥ b)", "relative_intensity": 8, "raman_active": true, "kinetic_energy": "S 75%, In 25%", "motion": "stretches In–S"}, {"frequency_cm-1": 331, "symmetry": "A″ (∥ b)", "relative_intensity": 12, "raman_active": true, "kinetic_energy": "S 79%, In 21%", "motion": "stretches In–S"}, {"frequency_cm-1": 332, "symmetry": "A′ (⊥ b)", "relative_intensity": 0, "raman_active": true, "kinetic_energy": "S 79%, In 21%", "motion": "turns S₃ groups"}, {"frequency_cm-1": 426, "symmetry": "A′ (⊥ b)", "relative_intensity": 18, "raman_active": true, "kinetic_energy": "S 100%", "motion": "stretches S–S"}, {"frequency_cm-1": 430, "symmetry": "A″ (∥ b)", "relative_intensity": 0, "raman_active": true, "kinetic_energy": "S 99%", "motion": "stretches S–S"}, {"frequency_cm-1": 466, "symmetry": "A′ (⊥ b)", "relative_intensity": 9, "raman_active": true, "kinetic_energy": "S 100%", "motion": "stretches S–S"}, {"frequency_cm-1": 468, "symmetry": "A″ (∥ b)", "relative_intensity": 0, "raman_active": true, "kinetic_energy": "S 100%", "motion": "stretches S–S"}]}, "structure": {"cell": {"a": 3.98, "b": 14.93, "c": 11.157, "beta": 94.26}, "sites": [["In", "4a", 0, 0.0127, 0], ["In", "4a", 0.0507, 0.3765, 0.7427], ["S", "4a", 0.0512, 0.0199, 0.2612], ["S", "4a", 0.1035, 0.3167, 0.1374], ["S", "4a", 0.3729, 0.3509, 0.9906], ["S", "4a", 0.4358, 0.2819, 0.2788], ["S", "4a", 0.4979, 0.1122, 1.0104]], "relaxed_in": "r²SCAN+rVV10", "starting_structure": "a guess, made by putting other elements into another crystal's structure, and relaxing or resizing it with learned potentials"}, "ground_state": {"method": "r²SCAN+rVV10", "program": "dft", "energy_above_hull_meV_per_atom": 73, "magnetic_order": "none"}, "notes_on_the_results": {"notes": ["The Born charges, as means over directions and each element's atoms, are 3.12 for In and −1.25 for S. A line's dipole needn't follow from the mean Born charges, since their principal values run from 2.41 to 4.33 for In and from −3.31 to 1.12 for S.", "The remaining notes are on the crystal's structure and ground state.", "The crystal's strongest bonds, judged by their lengths, formed layers before its relaxation, and now form a three-dimensional network.", "An estimate puts this formula's other structure higher. It rests on a stored DFT result in the DFT code's r²SCAN, shifted by a fit to the scale of the DFT code's r²SCAN+rVV10. Only the shift depends on a structure that a learned potential relaxed."]}, "run_times": {"this_property": ["r²SCAN+rVV10 finite-difference Γ-point phonons with their ground state, 2 runs (14 atoms): 3.9 min (96 k-points) and 11 min (320 k-points) on 16 vCPUs (AMD EPYC).", "r²SCAN DFPT permittivity and Born charges with their ground state (14 atoms, 96 k-points, further k-points of its own for the field's response): 47 s on 16 vCPUs (AMD EPYC).", "Together these used 4.1 vCPU-hours."]}}